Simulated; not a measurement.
{"formula": "NH4(HCl)4Cl", "space_group": "I4_1/a", "property": "effective masses", "method": {"name": "r²SCAN+rVV10 without spin–orbit coupling or phonons, as the bare bands' conductivity masses, averaged over each edge's carriers at 300 K", "program": "The DFT code and BoltzTraP2 26.3.1"}, "notes": ["A carrier's mass is the harmonic mean over directions.", "The distance to the next band is the least at one k-point, among the states within 0.1 eV of the edge.", "Coordinates of k are in the reciprocal axes of the conventional cell.", "The remaining notes are on the crystal's structure and ground state.", "In a crystal of molecules, the gap in r²SCAN+rVV10 was typically 35 to 45% narrower than by G₀W₀ in our tests."], "caution": "Some of these results are doubtful; see the notes after them.", "structure": {"origin_choice": 2, "cell": {"a": 7.642, "c": 16.432}, "sites": [["N", "4a", 0, 0.25, 0.125], ["H", "16f", 0.0755, 0.1702, 0.089], ["H", "16f", 0.1323, 0.4092, 0.6926], ["Cl", "4b", 0, 0.25, 0.625], ["Cl", "16f", 0.2247, 0.0185, 0.2595]], "relaxed_in": "r²SCAN+rVV10", "starting_structure": "a guess, made by putting other elements into another crystal's structure, and relaxing or resizing it with learned potentials"}, "values": {"electron_mass_mₑ": 0.5, "electron_masses_by_direction_mₑ": {"in the ab plane": 0.5, "along c": 0.49}, "electron_density_of_states_mass_mₑ": 0.49, "effective_density_of_conduction_states_at_300_K_per_cm3": 8.7e+18, "conduction_bottom_at": "Γ", "distance_to_the_next_conduction_band_eV": 1.15, "hole_mass_mₑ": 6.8, "hole_masses_by_direction_mₑ": {"in the ab plane": 4.9, "along c": 31}, "hole_density_of_states_mass_mₑ": 11, "effective_density_of_valence_states_at_300_K_per_cm3": 9.7e+20, "valence_top_at": "near k = (0.46, 0.39, 0.03)", "distance_to_the_next_valence_band_eV": 0.0}, "ground_state": {"method": "r²SCAN+rVV10", "program": "dft", "energy_above_hull_meV_per_atom": 14, "magnetic_order": "none"}, "notes_on_the_results": {"on_the_method": {"known_error": "We have no test on crystals of molecules or on bands as narrow as its holes', whose masses depend strongly on the functional, and whose real carriers often hop as small polarons."}}, "run_times": {"this_property": ["r²SCAN+rVV10 single point with band energies, 5 runs (28 atoms, 3×3×3 k-mesh): from 8 s (bands at 24 k-points) to 32 s (bands at 320 k-points) on 16 vCPUs, summing to 96 s.", "r²SCAN+rVV10 single point with band energies (28 atoms, 3×3×3 k-mesh, bands at 1 k-point): 14 s on 4 vCPUs (Intel Xeon).", "BoltzTraP2, band interpolation and Boltzmann transport (28 atoms, 11 bands, 338 irreducible k-points): 6 s on 4 vCPUs (AMD EPYC).", "Together these used 27 vCPU-minutes."]}}